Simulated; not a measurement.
{"series": "Wet etching by H₂O₂ with HCl, as an oxidant, with 3 further water molecules: Si–H, with SiH₃ or OSiH₃ on the centre", "what_changes": "the number of OSiH₃ groups on the centre", "about": "These values are gathered from the members' own records, and the series may have further members that aren't given here. A pair of members is compared in the methods that have both. The methods disagree on it if two put it in opposite orders, each by more than any stated margin, and it's otherwise too close to tell if one is within that margin. Signs are counted likewise. A percentage is null where the mean size is within the margin. Agreement between methods doesn't show that they're right.", "quantities": [{"quantity": "the free-energy barrier at 25 °C, in kJ/mol, as the largest rise from the separate reactants, their complex or an intermediate", "methods_and_checks": ["Each cluster is a free molecule, whose name gives the bond that breaks after a dash, or as atoms 1 and 2 of its SMILES, and one step's rate isn't a film's etch rate. The functionals' values are def2-TZVPD single points by PySCF 2.15.1, in SMD water unless another continuum is named, on B3LYP-D4's structures, which a learned potential proposed, and with B3LYP-D4's vibrations. Any CCSD(T) is Psi4 1.11's DLPNO, with MP2's correction to the basis limit and ωB97M-V's solvation. The separate reactants are the cluster alone, and the etchant with its waters, each at 1 mol/L but for water, which is pure. Every method's barrier is along the path whose top is the lowest found by ωB97M-V, though it may start from a minimum beside that path, and every method's highest free energy is on that same path, which needn't be the lowest by the other methods. These calculations missed their check against measurements. ωB97M-V's barriers are 13 kJ/mol (17%) off on average for molecules in water, and order 49 of 53 clearly different pairs rightly, but its differences are about as far off as the measured ones are large. Against films' etch rates it's 27 kJ/mol (30%) off for Si, Ge and their compounds, and 44 (54%) too low for metals' oxides. It orders only 24 of 35 clear pairs of films rightly, and wrongly makes nitride faster than silica in dilute HF, and Ge slower than Si in H₂O₂.", "In our oxidations by peroxides, ωB97M-V is on average 14 kJ/mol (about 12% of the barrier) above CCSD(T) at 100 highest saddles whose O–O is over 1.7 Å, by up to 49, but on average level with it at 292 shorter ones. So a barrier with a long O–O is probably too high, and its choice between two mechanisms with unlike O–O lengths is unreliable.", "The products' complex is the lowest oxidised form that was found, which may lie further steps beyond the last saddle.", "The etchant's parts start together, and the cost of bringing them together from a dilute bath is left out."], "members": [{"member": "Si(SiH₃)₃–H", "note": "Oxidation in one step. Its zero leaves out the coming together of Cl⁻, H₃O⁺ and H₂O₂ from a dilute bath, whose free energy is +42 kJ/mol by ωB97M-V at 1 mol/L, from three waters round each.", "ωB97M-V": 139.1, "PBE0-D3(BJ)": 117.2, "LC-ωPBE-D3(BJ)": 159.7, "ωB97M-V in C-PCM": 138.7}, {"member": "Si(OSiH₃)(SiH₃)₂–H", "note": "Oxidation in several steps. Its zero leaves out the coming together of Cl⁻, H₃O⁺ and H₂O₂ from a dilute bath, whose free energy is +42 kJ/mol by ωB97M-V at 1 mol/L, from three waters round each.", "ωB97M-V": 118.5, "PBE0-D3(BJ)": 105.5, "LC-ωPBE-D3(BJ)": 128.0, "ωB97M-V in C-PCM": 121.4}, {"member": "Si(OSiH₃)₂(SiH₃)–H", "note": "Oxidation in one step. Its zero leaves out the coming together of Cl⁻, H₃O⁺ and H₂O₂ from a dilute bath, whose free energy is +42 kJ/mol by ωB97M-V at 1 mol/L, from three waters round each. Its record lists a doubt.", "ωB97M-V": 126.1, "PBE0-D3(BJ)": 116.0, "LC-ωPBE-D3(BJ)": 144.8, "ωB97M-V in C-PCM": 132.8}, {"member": "Si(OSiH₃)₃–H", "note": "Oxidation in several steps. Its zero leaves out the coming together of Cl⁻, H₃O⁺ and H₂O₂ from a dilute bath, whose free energy is +42 kJ/mol by ωB97M-V at 1 mol/L, from three waters round each.", "ωB97M-V": 126.8, "PBE0-D3(BJ)": 111.7, "LC-ωPBE-D3(BJ)": 137.3, "ωB97M-V in C-PCM": 128.6}]}, {"quantity": "the path's highest free energy above the separate reactants at 25 °C, in kJ/mol", "methods_and_checks": ["Each cluster is a free molecule, whose name gives the bond that breaks after a dash, or as atoms 1 and 2 of its SMILES, and one step's rate isn't a film's etch rate. The functionals' values are def2-TZVPD single points by PySCF 2.15.1, in SMD water unless another continuum is named, on B3LYP-D4's structures, which a learned potential proposed, and with B3LYP-D4's vibrations. Any CCSD(T) is Psi4 1.11's DLPNO, with MP2's correction to the basis limit and ωB97M-V's solvation. The separate reactants are the cluster alone, and the etchant with its waters, each at 1 mol/L but for water, which is pure. Every method's barrier is along the path whose top is the lowest found by ωB97M-V, though it may start from a minimum beside that path, and every method's highest free energy is on that same path, which needn't be the lowest by the other methods. These calculations missed their check against measurements. ωB97M-V's barriers are 13 kJ/mol (17%) off on average for molecules in water, and order 49 of 53 clearly different pairs rightly, but its differences are about as far off as the measured ones are large. Against films' etch rates it's 27 kJ/mol (30%) off for Si, Ge and their compounds, and 44 (54%) too low for metals' oxides. It orders only 24 of 35 clear pairs of films rightly, and wrongly makes nitride faster than silica in dilute HF, and Ge slower than Si in H₂O₂.", "In our oxidations by peroxides, ωB97M-V is on average 14 kJ/mol (about 12% of the barrier) above CCSD(T) at 100 highest saddles whose O–O is over 1.7 Å, by up to 49, but on average level with it at 292 shorter ones. So a barrier with a long O–O is probably too high, and its choice between two mechanisms with unlike O–O lengths is unreliable.", "The products' complex is the lowest oxidised form that was found, which may lie further steps beyond the last saddle.", "The etchant's parts start together, and the cost of bringing them together from a dilute bath is left out."], "members": [{"member": "Si(SiH₃)₃–H", "ωB97M-V": 139.1, "PBE0-D3(BJ)": 117.2, "LC-ωPBE-D3(BJ)": 159.7, "ωB97M-V in C-PCM": 138.7}, {"member": "Si(OSiH₃)(SiH₃)₂–H", "ωB97M-V": 118.5, "PBE0-D3(BJ)": 105.5, "LC-ωPBE-D3(BJ)": 128.0, "ωB97M-V in C-PCM": 121.4}, {"member": "Si(OSiH₃)₂(SiH₃)–H", "ωB97M-V": 126.1, "PBE0-D3(BJ)": 116.0, "LC-ωPBE-D3(BJ)": 144.8, "ωB97M-V in C-PCM": 132.8}, {"member": "Si(OSiH₃)₃–H", "ωB97M-V": 126.8, "PBE0-D3(BJ)": 111.7, "LC-ωPBE-D3(BJ)": 137.3, "ωB97M-V in C-PCM": 128.6}]}]}